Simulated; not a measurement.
{"reaction": "Al(CH3CH(CH3)O)(CH3)2 + H → Al(CH3C(CH3)O)(CH3)2 + H2", "what": "Abstraction in the gas: H takes H from C.", "abbreviations": {"CH3CH(CH3)O": "isopropoxide"}, "about": "One reaction of two uncharged molecules in the gas. The first is a precursor for atomic layer or chemical vapour deposition, a fragment of one or the product of its earlier exchanges, and the other a co-reactant, etchant, by-product or radical that it may meet. Such reactions run where doses overlap, and are only analogues of those on a surface. The reaction was listed by rule, so the same pair may react faster in another way, and its molecules may never have been made. Each is taken as a monomer, though some, such as BH3 and many of Al's, dimerise. Formulas show which atoms are joined, and no multiple bonds.", "method": {"program": "PySCF 2.15.1, in Gaussian basis sets with density fitting. Elements beyond Kr have scalar-relativistic core potentials, and lighter ones no relativity.", "search": "The learned potential OrbMol-v2 searched each molecule's shapes, conformers and spins. It sought the path from random guesses with the bonds half made, and by drawing the free molecules together, and followed each saddle down on both sides. Isomers of one complex are taken to interconvert freely.", "structures": "The lowest few forms of each molecule and the lowest path's saddles were relaxed in ωB97X-D3(BJ), in def2-TZVP with def2-SVP on C and H. So were that path's intermediates, and the reactants' complex and the deepest one where the potential binds them by over 34 kJ/mol, in one whole spin. That functional also gave the harmonic vibrations (by finite differences), the dipoles, the Mayer bond orders and the Hirshfeld charges, whose free atoms are spherical, spin-restricted Hartree–Fock ones.", "energies": "Single points on those structures in def2-TZVPD, with no counterpoise correction. ωB97M-V is the main method, and each molecule has the spin that is lowest in it. Open shells are unrestricted, and so is a singlet saddle, pair's complex or molecule with a partly filled d shell, where ωB97X-D3(BJ) finds that lower. Those states were tested for stability only in that functional, from which the others start. The d⁰ molecules of Cr, Ru and Os were tested too, unless a doubt says otherwise, but are taken as open shells only where all four functionals prefer that by 8 kJ/mol or more, since exact exchange favours it. Other singlet molecules are restricted and untested. r²SCAN has no exact exchange, and usually puts barriers too low. Spin–orbit coupling is left out, but for the levels of free O, OH and halogen atoms, which are from separate first-order PBE0 runs in our DFT code.", "CCSD(T)": "On restricted Hartree–Fock orbitals with a frozen core, in def2-TZVPP, plus MP2's change on going to def2-QZVPP. It isn't extrapolated to a complete basis. Transition metals' outer s and p shells, and the d shells of Ga to Br and In to I, are correlated in these valence bases with no counterpoise correction, which overbinds their saddles and complexes (by up to 26 kJ/mol, or 39%, in a few tests in MP2).", "thermal_terms": "Ideal gases at 1 bar, of rigid rotors with unscaled harmonic vibrations, each in one conformer. The entropy of modes under about 100 cm⁻¹ is damped by Grimme's formula. All the methods share these terms.", "rates": "Transition-state theory from the free reactants over each saddle, with Eckart's tunnelling. That is in series with their meeting, as hard spheres 5 Å across, and with the products' parting, by detailed balance with such a meeting (or for a single product, with its falling apart at kT/h). They're forward rates, in the limit of high pressure, with any complex in a steady state. An error of 10 kJ/mol changes one eightfold at 300 °C. The shared entropies' error can be tenfold too, and isn't in the spread."}, "known_errors": ["Against measurements on small molecules, ωB97M-V missed three of our five marks. Its reaction enthalpies are off by 7 kJ/mol on average (8%) in 27 cases with no transition metal, which passed, and by 20 (24%) in 14 with one, which missed. Its 16 rates of abstraction are off threefold on average, which passed. Its 12 other rates are off twentyfold, and their changes between like cases by 106%, which missed. The worst are its only two of transition metals: Ti(NMe2)4 with NH3 is ten million times too slow, for no known reason, and Fe(CO)4 with H2, which changes spin, 20,000 times too fast. Its 20 activation energies are off by 7 kJ/mol (42%), which missed. In that order CCSD(T), which lacks that Ti case, is off by 6%, 16%, elevenfold, eightfold and 21%. Four more cases have no calculated rate. Nearly all the rates are of silanes and germanes, and none is of Mo, W, Ru, Rh or Ir, nor of an exchange between centres, a silylation, an addition to an oxo or a transfer of O.", "In 47 random cases with a rate, most of them small, a separate search from other random starts gave one over ten times higher in 1 (2%), by 300,000 times, and over ten times lower in 2.", "DFT refines only the potential's lowest saddle for a stage, unless that fails. "], "molecules": {"Al(CH3CH(CH3)O)(CH3)2": {"spin": "singlet", "reacting_bonds": ["C–H 1.11 Å, order 0.92"], "charges_e": ["Al +0.61", "C +0.03"], "dipole_D": 0.99, "symmetry_number": 1}, "H": {"spin": "doublet", "dipole_D": 0.0, "symmetry_number": 1}, "Al(CH3C(CH3)O)(CH3)2": {"spin": "doublet", "charges_e": ["Al +0.62"], "dipole_D": 0.88, "symmetry_number": 1}, "H2": {"spin": "singlet", "reacting_bonds": ["H–H 0.76 Å, order 1.00"], "dipole_D": 0.0, "symmetry_number": 2}}, "reaction_enthalpy_at_298_K_kJ_mol": {"ωB97M-V": -45.5, "PW6B95-D3(BJ)": -55.2, "PBE0-D3(BJ)": -48.3, "r²SCAN-D4": -65.9, "CCSD(T)": -44.3, "range": "21.6 kJ/mol, 42% of their mean size", "signs": "agree"}, "of_which_zero_point_kJ_mol": -10.3, "reaction_entropy_at_298_K_J_mol_K": 22.0, "ωB97M-V_reaction_free_energy_at_1_bar_kJ_mol": {"100 °C": -53.9, "200 °C": -56.4, "300 °C": -59.1, "400 °C": -61.8}, "paths": [{"whole_spin": "doublet", "tries": 224, "path": "The lowest found. A lower one may exist.", "stages": [{"saddle_between": "the reactants' complex and the products' complex, by descents on the potential, whose saddle is like this one", "imaginary_mode_cm-1": "535i", "enthalpy_over_the_free_reactants_at_298_K_kJ_mol": {"ωB97M-V": 17.9, "PW6B95-D3(BJ)": 4.2, "PBE0-D3(BJ)": 1.6, "r²SCAN-D4": -14.1, "CCSD(T)": 20.1, "range": "34.2 kJ/mol, 295% of their mean size", "signs": "differ"}, "of_which_zero_point_kJ_mol": -0.9, "entropy_at_298_K_J_mol_K": -112.1, "parting": ["C–H 1.18 Å, order 0.75"], "forming": ["H–H 1.34 Å, order 0.14"], "other_bonds_between_the_two": ["Al–H 2.16 Å, order 0.25"], "charge_on_the_first_reactants_atoms_e": -0.05, "spin_on_them": 0.47, "structure_Å": "Al 0.00 0.00 0.00; C 1.58 0.74 0.88; H 2.17 -0.04 1.40; H 2.26 1.27 0.20; H 1.26 1.46 1.65; C -1.12 -1.38 0.79; H -2.03 -0.93 1.24; H -1.47 -2.11 0.03; H -0.60 -1.94 1.59; C 0.78 2.31 -2.65; H 1.35 2.58 -1.75; H 1.45 2.35 -3.53; H -0.02 3.06 -2.79; C 0.14 0.94 -2.49; H 1.02 0.17 -2.34; C -0.60 0.45 -3.73; H -1.46 1.11 -3.91; H -0.98 -0.57 -3.56; H 0.05 0.45 -4.62; O -0.66 0.86 -1.36; H 1.36 -0.80 -1.48"}], "lowest_complexes_found": [{"what": "the reactants' complex", "enthalpy_over_the_free_reactants_at_298_K_kJ_mol": {"ωB97M-V": -28.6, "PW6B95-D3(BJ)": -36.2, "PBE0-D3(BJ)": -31.8, "r²SCAN-D4": -50.0, "range": "21.4 kJ/mol, 58% of their mean size", "signs": "agree"}, "entropy_at_298_K_J_mol_K": -93.9, "parting": ["C–H 1.11 Å, order 0.92"], "forming": ["H–H 2.82 Å, order 0.00"], "other_bonds_between_the_two": ["Al–H 1.60 Å, order 0.95"], "charge_on_the_first_reactants_atoms_e": 0.18, "spin_on_them": 0.97}]}], "rates": {"°C": [100, 200, 300, 400], "log10_rate_constant_cm3_per_molecule_and_s": {"ωB97M-V": [-14.6, -13.9, -13.4, -13.1], "PW6B95-D3(BJ)": [-12.7, -12.4, -12.2, -12.0], "PBE0-D3(BJ)": [-12.4, -12.1, -12.0, -11.8], "r²SCAN-D4": [-10.3, -10.5, -10.6, -10.6], "CCSD(T)": [-15.0, -14.2, -13.6, -13.2], "range": [4.7, 3.7, 3.0, 2.6]}, "ωB97M-V_log10_chance_per_collision": [-6.0, -5.3, -4.9, -4.5], "ωB97M-V_limited_at_300_°C_by": "a saddle", "ωB97M-V_tunnelling_factor_at_the_highest_saddle": [1.2, 1.1, 1.1, 1.1]}, "run_times": ["search over shapes, conformers and spins, with the learned potential OrbMol-v2, 3 runs (2 to 20 atoms): 12 to 100 s each on 4 vCPUs (AMD EPYC, Intel Xeon).", "ωB97X-D3(BJ) relaxations and vibrations, and single points in four functionals, in PySCF, 2 runs (19 to 20 atoms): 726 to 1,784 s each on 8 vCPUs (AMD EPYC).", "ωB97X-D3(BJ) relaxations and vibrations, and single points in four functionals, in PySCF, 2 runs (1 to 2 atoms): 3 to 8 s each on 4 vCPUs (AMD EPYC).", "search for a reaction's path, with the learned potential OrbMol-v2, 2 runs (21 atoms): 782 to 962 s each on 16 vCPUs (AMD EPYC).", "ωB97X-D3(BJ) saddle search and vibrations, and single points in four functionals, in PySCF (21 atoms): 1,331 s on 8 vCPUs (AMD EPYC).", "ωB97X-D3(BJ) relaxation of a complex, its vibrations, and single points in four functionals, in PySCF (21 atoms): 1,395 s on 8 vCPUs (AMD EPYC).", "CCSD(T) in a triple-zeta basis, and MP2 in that and a quadruple-zeta one, in PySCF, 2 runs (19 to 21 atoms): 8,367 to 15,973 s each on 32 vCPUs (AMD EPYC).", "CCSD(T) in a triple-zeta basis, and MP2 in that and a quadruple-zeta one, in PySCF (20 atoms): 2,099 s on 16 vCPUs (Intel Xeon).", "CCSD(T) in a triple-zeta basis, and MP2 in that and a quadruple-zeta one, in PySCF, 2 runs (1 to 2 atoms): 2 to 4 s each on 4 vCPUs (AMD EPYC)."]}